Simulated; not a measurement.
{"subject": "Segregation of Zn to the Σ9 (114)[1-10] symmetric tilt boundary of Cu (fcc)", "series": ["Guests at the Σ9 (114)[1-10] symmetric tilt boundary of Cu (fcc), in which the guest changes", "Zn at the grain boundaries of Cu (fcc), in which the boundary changes", "Zn at the Σ9 (114)[1-10] symmetric tilt boundary of fcc metals, in which the host changes"], "method": "Plane-wave PAW r²SCAN, at a cutoff of 450 eV, with no spin–orbit coupling, zero-point energy or entropy. The periodic cell has 216 sites and one guest for every 1.08 nm² of the boundary, 10.1 Å from its images. Its size is fixed, and its second boundary, whose atoms are held, is 11.5 Å away. The learned potential PET-MAD proposed forms at the boundary from 24 starts. r²SCAN relaxed 7 of those forms, mostly the likeliest to be lowest. The perfect crystal, in a cell of 108 sites, was searched likewise. The starts had the guest both on sites and in holes, and an atom that it replaces goes to the perfect crystal. A guest beside a vacancy wasn't tried, and a large one may lie lower there. Relaxations ran to 0.015 eV/Å, looser than the program's default, on 4 k-points with a Gaussian smearing of 0.25 eV. Each energy is a single point on 24 k-points, at a smearing of 0.15 eV, with a search for lower electronic states, extrapolated to no smearing. In those the program solves a few k-points and interpolates to the rest, which isn't its default, and the search's trials take a coarser mesh. The other cells' meshes are about as dense. The other methods are such single points on r²SCAN's lowest structures, scaled to their own volume of Cu: PBEsol (360 eV, lengths × 0.9964) and RPBE (360 eV, lengths × 1.0269). Neighbours are an element's atoms up to 1.25 times as far as its nearest. A segregation energy is a form's energy less that of the guest's lowest form in the perfect crystal, so a negative one means that the boundary binds it. Whether the guest would dissolve or precipitate isn't tested.", "known_errors": "In our tests on 14 cases in metals, twice the area moved the lowest segregation energy by 0.04 eV on average (6% of the mean size, and at most 0.20 eV), and the change in the work of separation by 0.05 eV on average (5% of the mean size, and at most 0.39 eV). Harder searches on other potentials found a form over 0.05 eV lower, in the bulk or at the boundary, in none of 40 random cases, and on the faces in 1 of 40.", "lab_check": "This sort missed its lab check, of segregation energies in metals. Differences between guests' enthalpies in one metal were off by 0.43 eV, or 139% of their measured size. The median of three of our higher-energy boundaries stood for a polycrystal. Ours is the lowest site's energy at 0 K, while a measurement is made hot, and averages over many sites.", "clean_boundary": {"method": "r²SCAN", "crystal": "fcc", "sigma": 9, "disorientation_deg": 38.94, "energy_J_m2": 0.664, "excess_volume_A": 0.12, "work_of_separation_J_m2": 3.12, "roomiest_hole_radius_A": 1.9, "roomiest_hole_radius_in_the_bulk_A": 1.79, "repeat_in_coincidence_cells": 1, "found_by": "A search of 12,279 trials on interatomic potentials, ranked by the learned PET-MAD, varied the grains' slide, the boundary's number of atoms and its repeat, at the crystal's composition. r²SCAN relaxed the lowest candidates, and this is the lowest of those that ended soundly, or the simplest that ties with it."}, "in_the_perfect_crystal": [{"form": "in place of Cu", "r²SCAN": {"site_without_the_guest": {"neighbours": "12 Cu at a mean 2.53 Å", "Voronoi_volume_A3": 11.4}, "guest_to_neighbours_A": {"Cu": [2.54, 2.54, 2.54, 2.54, 2.54, 2.54, 2.54, 2.54, 2.54, 2.54, 2.54, 2.54]}, "guest_Voronoi_volume_A3": 11.6, "largest_move_of_the_host_A": 0.02, "guest_Bader_charge_e": 0.24}}], "at_the_boundary": [{"form": "in place of Cu, 2.0 Å from the plane (the roomiest site)", "such_places_per_nm2": 7.37, "r²SCAN": {"site_without_the_guest": {"neighbours": "13 Cu at a mean 2.64 Å", "Voronoi_volume_A3": 12.6}, "guest_to_neighbours_A": {"Cu": [2.55, 2.55, 2.63, 2.65, 2.67, 2.67, 2.67, 2.67, 2.68, 2.68, 2.69, 2.69, 2.74]}, "guest_Voronoi_volume_A3": 12.9, "largest_move_of_the_host_A": 0.03, "guest_Bader_charge_e": 0.28, "segregation_energy_eV": -0.08}}, {"form": "in place of Cu, 3.6 Å from the plane", "such_places_per_nm2": 7.37, "r²SCAN": {"site_without_the_guest": {"neighbours": "12 Cu at a mean 2.56 Å", "Voronoi_volume_A3": 11.7}, "guest_to_neighbours_A": {"Cu": [2.42, 2.51, 2.53, 2.53, 2.54, 2.54, 2.6, 2.6, 2.63, 2.63, 2.67, 2.67]}, "guest_Voronoi_volume_A3": 12.0, "largest_move_of_the_host_A": 0.03, "guest_Bader_charge_e": 0.24, "segregation_energy_eV": -0.02}}, {"form": "in place of Cu, 1.0 Å from the plane", "such_places_per_nm2": 7.37, "r²SCAN": {"site_without_the_guest": {"neighbours": "12 Cu at a mean 2.55 Å", "Voronoi_volume_A3": 11.6}, "guest_to_neighbours_A": {"Cu": [2.45, 2.45, 2.46, 2.51, 2.52, 2.54, 2.54, 2.66, 2.66, 2.66, 2.66, 2.7]}, "guest_Voronoi_volume_A3": 11.9, "largest_move_of_the_host_A": 0.04, "guest_Bader_charge_e": 0.24, "segregation_energy_eV": -0.01}}, {"form": "in place of Cu, on the plane", "such_places_per_nm2": 7.37, "r²SCAN": {"site_without_the_guest": {"neighbours": "12 Cu at a mean 2.54 Å", "Voronoi_volume_A3": 11.5}, "guest_to_neighbours_A": {"Cu": [2.45, 2.45, 2.48, 2.48, 2.54, 2.54, 2.55, 2.55, 2.65, 2.65, 2.66, 2.66]}, "guest_Voronoi_volume_A3": 11.7, "largest_move_of_the_host_A": 0.03, "guest_Bader_charge_e": 0.23, "segregation_energy_eV": -0.01}}, {"form": "in place of Cu, 0.6 Å from the plane", "such_places_per_nm2": 7.37, "r²SCAN": {"site_without_the_guest": {"neighbours": "11 Cu at a mean 2.51 Å", "Voronoi_volume_A3": 11.6}, "guest_to_neighbours_A": {"Cu": [2.45, 2.45, 2.46, 2.48, 2.48, 2.48, 2.55, 2.55, 2.55, 2.55, 2.74]}, "guest_Voronoi_volume_A3": 11.8, "largest_move_of_the_host_A": 0.03, "guest_Bader_charge_e": 0.24, "segregation_energy_eV": 0.0}}, {"form": "in place of Cu, 1.6 Å from the plane (the tightest site)", "such_places_per_nm2": 7.37, "r²SCAN": {"site_without_the_guest": {"neighbours": "12 Cu at a mean 2.52 Å", "Voronoi_volume_A3": 11.3}, "guest_to_neighbours_A": {"Cu": [2.45, 2.45, 2.5, 2.5, 2.53, 2.53, 2.54, 2.54, 2.55, 2.56, 2.65, 2.7]}, "guest_Voronoi_volume_A3": 11.5, "largest_move_of_the_host_A": 0.03, "guest_Bader_charge_e": 0.22, "segregation_energy_eV": 0.01}}], "lowest_form": {"segregation_energy_eV": {"r²SCAN": -0.08, "PBEsol": -0.09, "RPBE": -0.08}, "agreement": "The methods agree on the sign. In r²SCAN, PBEsol and RPBE the boundary binds the guest. They span 0.01 eV, or 11% of the largest."}, "cohesion": {"method": "The cell is parted at the weakest cut that was found for the clean boundary (others may be as weak) by 13 Å of vacuum, with a dipole correction, and relaxed. The change in the work of separation is the guest's energy on the faces less that in its lowest form at the boundary (Rice and Wang's measure), so a positive one strengthens it and a negative one embrittles it. This is ideal brittle parting, with no plasticity, and it matters only as far as the guest gathers there. r²SCAN relaxed 6 of the potential's forms on the faces.", "lab_check": "This sort passed its lab check, of the sign of a guest's effect on cohesion in metals. Most of those measurements are loose, and the size of the change is unchecked.", "with_the_guest_in_its_lowest_form_on_or_just_under_either_face": {"form": "in place of Cu, 0.3 Å beneath the outermost plane of a face, though open to the vacuum", "r²SCAN": {"site_without_the_guest": {"neighbours": "8 Cu at a mean 2.53 Å"}, "guest_to_neighbours_A": {"Cu": [2.53, 2.55, 2.55, 2.58, 2.58, 2.6, 2.6, 2.61]}, "largest_move_of_the_host_A": 0.03, "guest_Bader_charge_e": 0.2, "change_in_work_function_eV": -0.02, "segregation_energy_eV": -0.3}, "change_in_work_of_separation_eV_per_guest": {"r²SCAN": -0.22, "PBEsol": -0.22, "RPBE": -0.17}, "at_this_coverage": {"r²SCAN": {"J_m2": -0.03, "percent_of_the_clean_work": -1.0}}, "agreement": "The methods agree on the sign. In r²SCAN, PBEsol and RPBE it lowers the work of separation of the boundary. They span 0.05 eV, or 23% of the largest."}, "with_the_guest_left_where_that_cut_finds_it": {"form": "in place of Cu, 1.9 Å beneath the outermost plane of a face, though open to the vacuum", "r²SCAN": {"site_without_the_guest": {"neighbours": "10 Cu at a mean 2.57 Å"}, "guest_to_neighbours_A": {"Cu": [2.54, 2.55, 2.57, 2.57, 2.6, 2.6, 2.61, 2.65, 2.71, 2.71]}, "largest_move_of_the_host_A": 0.06, "guest_Bader_charge_e": 0.2, "change_in_work_function_eV": 0.0, "segregation_energy_eV": -0.22}, "change_in_work_of_separation_eV_per_guest": {"r²SCAN": -0.14, "PBEsol": -0.14, "RPBE": -0.11}, "at_this_coverage": {"r²SCAN": {"J_m2": -0.02, "percent_of_the_clean_work": -0.7}}, "agreement": "The methods agree on the sign. In r²SCAN, PBEsol and RPBE it lowers the work of this parting, which isn't the easiest. They span 0.03 eV, or 21% of the largest."}}, "structure": {"about": "The lowest form at the boundary, relaxed in r²SCAN, in Å, from the guest outwards. The boundary is normal to z.", "cell": [[10.113, 0.0, 0.0], [5.057, 10.727, 0.0], [0.0, 0.0, 22.992]], "atoms": "Zn 0.00 0.00 0.00; Cu 2.55 0.00 0.00; Cu -2.55 0.00 0.00; Cu 0.00 -2.37 -1.15; Cu 0.00 2.62 0.43; Cu -1.27 -2.12 1.01; Cu 1.27 -2.12 1.01; Cu 1.27 1.24 2.00; Cu -1.27 1.24 2.00; Cu 1.27 1.75 -1.58; Cu -1.27 1.75 -1.58; Cu 1.27 -0.55 -2.31; Cu -1.27 -0.55 -2.31; Cu 0.00 -0.79 2.62; Cu 2.53 -2.35 -1.15; Cu -2.53 -2.35 -1.15; Cu 2.53 2.61 0.42; Cu -2.53 2.61 0.42; Cu -2.53 -0.79 2.61; Cu 2.53 -0.79 2.61; Cu 0.00 1.17 -3.74; Cu 0.00 1.10 4.17; Cu -3.79 -2.10 1.00; Cu 3.80 -2.10 1.00; Cu 3.79 1.23 1.98; Cu -3.79 1.23 1.98; Cu 1.26 -4.27 -0.13; Cu -1.27 -4.27 -0.13; Cu 3.79 1.74 -1.57; Cu -3.80 1.74 -1.57; Cu 0.00 3.27 3.04; Cu 3.79 -0.55 -2.30; Cu -3.80 -0.55 -2.30; Cu 1.26 4.18 -1.02; Cu -1.27 4.18 -1.02; Cu 1.26 -2.93 -3.24; Cu -1.27 -2.92 -3.24; Cu 0.00 -1.15 -4.44; Cu 0.00 3.48 -3.04; Cu 0.00 -4.15 2.05; Cu 2.53 1.17 -3.74; Cu -2.53 1.17 -3.74; Cu 1.26 -2.76 3.59; Cu -1.27 -2.76 3.60; Cu 1.26 4.56 1.41; Cu -1.27 4.56 1.41; Cu 2.53 1.10 4.17; Cu -2.53 1.10 4.17; Cu -5.06 0.00 0.00; Cu 2.53 3.27 3.04; Cu -2.53 3.27 3.04; Cu 0.00 -1.19 5.04; Cu 2.53 -1.14 -4.45; Cu -2.53 -1.14 -4.45; Cu 2.53 3.48 -3.04; Cu 0.00 -4.78 -2.21; Cu -2.53 3.48 -3.04; Cu 2.53 -4.15 2.05; Cu -2.53 -4.15 2.05; Cu -5.06 -2.35 -1.15; Cu 5.06 2.60 0.42; Cu -3.80 -4.26 -0.13; Cu 3.79 4.17 -1.02; Cu -5.06 -0.79 2.61; Cu 2.53 -1.19 5.04; Cu -2.53 -1.19 5.04; Cu -3.80 -2.92 -3.24; Cu 2.53 -4.78 -2.21; Cu -2.53 -4.78 -2.21; Cu -3.79 -2.75 3.59; Cu 1.26 2.88 -5.18; Cu -1.27 2.88 -5.18; Cu 1.26 0.59 -5.91; Cu -1.27 0.59 -5.91; Cu 3.79 4.56 1.41; Cu 1.26 3.02 5.18; Cu -1.27 3.02 5.18; Cu -0.01 -3.62 -5.26; Cu 1.26 0.59 6.24; Cu -1.27 0.59 6.24; Cu 5.05 1.17 -3.74; Cu 5.06 1.10 4.16; Cu 0.00 -3.62 5.59; Cu 5.05 3.27 3.03; Cu -5.06 -1.14 -4.44; Cu 1.26 -1.84 -6.46; Cu -1.27 -1.84 -6.46; Cu 5.05 3.48 -3.04; Cu -5.06 -4.15 2.05; Cu 2.52 -3.62 -5.26; Cu 1.26 5.26 -4.24; Cu -2.54 -3.62 -5.26; Cu -1.27 5.26 -4.24; Cu 3.79 2.88 -5.18; Cu 3.78 0.59 -5.91; Cu -3.80 0.59 -5.91; Cu 3.79 3.01 5.18; Cu 2.53 -3.62 5.59; Cu -2.53 -3.62 5.59; Cu -5.06 -1.19 5.04; Cu -5.06 -4.77 -2.21; Cu 3.79 0.59 6.24; Cu -3.80 0.58 6.24; Cu 1.26 -1.89 7.06; Cu -1.27 -1.89 7.06; Cu -6.32 -4.27 -0.13; Cu 6.32 4.17 -1.02; Cu -0.01 2.44 7.26; Cu -6.32 -2.92 -3.24; Cu 3.79 5.36 4.03; Cu -3.80 -5.36 4.03; Cu 3.79 -1.84 -6.46; Cu -3.80 -1.84 -6.46; Cu 3.79 5.26 -4.24; Cu -6.32 -2.75 3.59; Cu -0.01 2.33 -7.47; Cu -0.01 4.68 -6.33; Cu -0.01 -0.28 -7.90; Cu 6.32 4.56 1.41; Cu 0.00 4.82 6.32; Cu 2.52 2.44 7.26; Cu -2.53 2.44 7.26; Cu -5.06 -3.62 -5.26; Cu 2.52 2.33 -7.47; Cu 3.79 -1.89 7.06; Cu -2.54 2.33 -7.47; Cu -3.80 -1.89 7.05; Cu -0.01 -0.11 8.26; Cu 2.52 4.68 -6.33; Cu -2.54 4.69 -6.33; Cu 2.52 -0.28 -7.90; Cu -2.54 -0.28 -7.90; Cu 2.52 4.82 6.32; Cu -2.53 4.82 6.32; Cu -5.06 -3.62 5.59; Cu 1.26 -4.13 -7.34; Cu -1.27 -4.13 -7.34; Cu 2.52 -0.11 8.26; Cu -2.53 -0.11 8.26; Cu 6.31 2.88 -5.18; Cu 6.32 3.01 5.18; Cu 1.26 -4.20 7.76; Cu -1.27 -4.20 7.76; Cu 5.05 2.44 7.26; Cu 6.32 5.36 4.03; Cu -6.32 -5.36 4.03; Cu -3.80 -4.13 -7.34; Cu 1.26 -2.24 -8.88; Cu 6.32 5.26 -4.24; Cu -1.27 -2.24 -8.88; Cu 5.05 2.33 -7.47; Cu 5.05 4.68 -6.33; Cu -5.06 -0.28 -7.90; Cu 5.05 4.81 6.32; Cu 1.26 1.75 9.28; Cu -0.01 -2.48 9.20; Cu -1.27 1.75 9.28; Cu 1.26 4.22 8.46; Cu -1.27 4.22 8.46; Cu 1.26 1.11 -9.45; Cu -1.27 1.11 -9.45; Cu -3.80 -4.20 7.76; Cu 1.26 4.43 -8.47; Cu -1.27 4.43 -8.47; Cu -5.06 -0.11 8.26; Cu 2.52 -2.48 9.20; Cu -2.53 -2.48 9.20; Cu 3.78 -2.24 -8.88; Cu -3.80 -2.24 -8.88; Cu 3.78 1.75 9.28; Cu -3.80 1.75 9.28; Cu 3.78 4.22 8.46; Cu 3.78 1.11 -9.45; Cu -3.80 1.11 -9.45; Cu 3.78 4.43 -8.47; Cu -0.01 -4.25 -9.52; Cu 1.26 -0.68 10.35; Cu -1.27 -0.68 10.35; Cu -6.33 -4.13 -7.34; Cu -0.01 -0.93 -10.50; Cu -0.01 3.13 -10.09; Cu 2.52 -4.25 -9.52; Cu -2.54 -4.25 -9.52; Cu -5.06 -2.48 9.20; Cu 2.52 -0.93 -10.50; Cu -2.54 -0.93 -10.50; Cu -6.33 -4.20 7.76; Cu 2.52 3.13 -10.09; Cu -2.54 3.13 -10.09; Cu -0.01 -4.77 9.93; Cu 3.78 -0.68 10.35; Cu -3.80 -0.68 10.35; Cu -0.01 3.52 10.48; Cu 2.52 -4.77 9.93; Cu -2.54 -4.77 9.93; Cu 2.52 3.52 10.48; Cu -2.54 3.52 10.48; Cu 6.31 4.22 8.46; Cu -0.01 1.23 11.36; Cu 6.31 4.43 -8.47; Cu -5.06 -4.25 -9.52; Cu -5.06 -0.93 -10.50; Cu 2.52 1.23 11.36; Cu -2.54 1.23 11.36; Cu 5.05 3.13 -10.09; Cu 1.26 -3.03 11.49; Cu -1.27 -3.03 11.49; Cu -5.06 -4.77 9.93; Cu 5.05 3.52 10.48; Cu 1.26 5.09 -11.07; Cu -1.27 5.09 -11.07; Cu -3.80 -3.03 11.49; Cu 5.05 1.23 11.36; Cu 3.78 5.09 -11.07; Cu -6.33 -3.03 11.49; Cu 6.31 5.09 -11.07"}, "run_times": ["relaxations with the learned potential PET-MAD, which propose the guest's sites, 3 runs (108 to 216 atoms): 156 to 264 s each on 16 vCPUs (AMD EPYC, Intel Xeon).", "r²SCAN relaxation, 4 runs (108 to 109 atoms): 78 to 178 s each on 8 vCPUs (AMD EPYC).", "r²SCAN single point, with a search for lower electronic states, in the DFT code (108 atoms): 354 s on 16 vCPUs (AMD EPYC).", "r²SCAN single point, with a search for lower electronic states, in the DFT code, 3 runs (108 to 216 atoms): 32 to 85 s each on one H200.", "PBEsol stresses of the perfect crystal, for its lattice, in the DFT code (1 atoms): 4 s on 16 vCPUs (AMD EPYC).", "PBEsol single point, with a search for lower electronic states, in the DFT code, 2 runs (108 atoms): 319 to 584 s each on 8 vCPUs (AMD EPYC).", "RPBE stresses of the perfect crystal, for its lattice, in the DFT code (1 atoms): 5 s on 16 vCPUs (AMD EPYC).", "RPBE single point, with a search for lower electronic states, in the DFT code, 2 runs (108 atoms): 466 to 612 s each on 8 vCPUs (AMD EPYC).", "r²SCAN relaxation, 9 runs (216 atoms): 247 to 818 s each on 16 vCPUs (AMD EPYC 9755, Intel Xeon).", "r²SCAN single point, with a search for lower electronic states, in the DFT code, 6 runs (216 atoms): 734 to 1,454 s each on 32 vCPUs (AMD EPYC, Intel Xeon).", "PBEsol single point, with a search for lower electronic states, in the DFT code (216 atoms): 2,083 s on 16 vCPUs (Intel Xeon).", "PBEsol single point, with a search for lower electronic states, in the DFT code, 2 runs (216 atoms): 36 to 44 s each on one H200.", "RPBE single point, with a search for lower electronic states, in the DFT code (216 atoms): 1,294 s on 16 vCPUs (AMD EPYC).", "RPBE single point, with a search for lower electronic states, in the DFT code, 2 runs (216 atoms): 36 to 41 s each on one H200.", "r²SCAN relaxation (216 atoms): 21 s on one H200.", "r²SCAN relaxation, 6 runs (216 to 217 atoms): 132 to 207 s each on 32 vCPUs (AMD EPYC).", "r²SCAN relaxation (216 atoms): 14 s on one H100.", "r²SCAN single point, with a search for lower electronic states, in the DFT code, 3 runs (216 atoms): 83 to 97 s each on one H100.", "PBEsol single point, with a search for lower electronic states, in the DFT code, 2 runs (216 atoms): 43 s each on one H100.", "RPBE single point, with a search for lower electronic states, in the DFT code, 2 runs (216 atoms): 42 to 45 s each on one H100."]}